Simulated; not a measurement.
{"reaction": "MoF5 + SiH2 → Mo(SiH2F)F4", "what": "Insertion in the gas: SiH2 inserts into the Mo–F bond.", "about": "One reaction of two uncharged molecules in the gas. The first is a precursor for atomic layer or chemical vapour deposition, a fragment of one or the product of its earlier exchanges, and the other a co-reactant, etchant, by-product or radical that it may meet. Such reactions run where doses overlap, and are only analogues of those on a surface. The reaction was listed by rule, so the same pair may react faster in another way, and its molecules may never have been made. Each is taken as a monomer, though some, such as BH3 and many of Al's, dimerise. Formulas show which atoms are joined, and no multiple bonds.", "method": {"program": "PySCF 2.15.1, in Gaussian basis sets with density fitting. Elements beyond Kr have scalar-relativistic core potentials, and lighter ones no relativity.", "search": "The learned potential OrbMol-v2 searched each molecule's shapes, conformers and spins. It sought the path from random guesses with the bonds half made, and by drawing the free molecules together, and followed each saddle down on both sides. Isomers of one complex are taken to interconvert freely.", "structures": "The lowest few forms of each molecule and the lowest path's saddles were relaxed in ωB97X-D3(BJ), in def2-TZVP with def2-SVP on C and H. So were that path's intermediates, and the reactants' complex and the deepest one where the potential binds them by over 34 kJ/mol, in one whole spin. That functional also gave the harmonic vibrations (by finite differences), the dipoles, the Mayer bond orders and the Hirshfeld charges, whose free atoms are spherical, spin-restricted Hartree–Fock ones.", "energies": "Single points on those structures in def2-TZVPD, with no counterpoise correction. ωB97M-V is the main method, and each molecule has the spin that is lowest in it. Open shells are unrestricted, and so is a singlet saddle, pair's complex or molecule with a partly filled d shell, where ωB97X-D3(BJ) finds that lower. Those states were tested for stability only in that functional, from which the others start. The d⁰ molecules of Cr, Ru and Os were tested too, unless a doubt says otherwise, but are taken as open shells only where all four functionals prefer that by 8 kJ/mol or more, since exact exchange favours it. Other singlet molecules are restricted and untested. r²SCAN has no exact exchange, and usually puts barriers too low. Spin–orbit coupling is left out, but for the levels of free O, OH and halogen atoms, which are from separate first-order PBE0 runs in our DFT code.", "CCSD(T)": "On restricted Hartree–Fock orbitals with a frozen core, in def2-TZVPP, plus MP2's change on going to def2-QZVPP. It isn't extrapolated to a complete basis. Transition metals' outer s and p shells, and the d shells of Ga to Br and In to I, are correlated in these valence bases with no counterpoise correction, which overbinds their saddles and complexes (by up to 26 kJ/mol, or 39%, in a few tests in MP2).", "thermal_terms": "Ideal gases at 1 bar, of rigid rotors with unscaled harmonic vibrations, each in one conformer. The entropy of modes under about 100 cm⁻¹ is damped by Grimme's formula. All the methods share these terms.", "rates": "Transition-state theory from the free reactants over each saddle, with Eckart's tunnelling. That is in series with their meeting, as hard spheres 5 Å across, and with the products' parting, by detailed balance with such a meeting (or for a single product, with its falling apart at kT/h). They're forward rates, in the limit of high pressure, with any complex in a steady state. An error of 10 kJ/mol changes one eightfold at 300 °C. The shared entropies' error can be tenfold too, and isn't in the spread."}, "known_errors": ["Against measurements on small molecules, ωB97M-V missed three of our five marks. Its reaction enthalpies are off by 7 kJ/mol on average (8%) in 27 cases with no transition metal, which passed, and by 20 (24%) in 14 with one, which missed. Its 16 rates of abstraction are off threefold on average, which passed. Its 12 other rates are off twentyfold, and their changes between like cases by 106%, which missed. The worst are its only two of transition metals: Ti(NMe2)4 with NH3 is ten million times too slow, for no known reason, and Fe(CO)4 with H2, which changes spin, 20,000 times too fast. Its 20 activation energies are off by 7 kJ/mol (42%), which missed. In that order CCSD(T), which lacks that Ti case, is off by 6%, 16%, elevenfold, eightfold and 21%. Four more cases have no calculated rate. Nearly all the rates are of silanes and germanes, and none is of Mo, W, Ru, Rh or Ir, nor of an exchange between centres, a silylation, an addition to an oxo or a transfer of O.", "In 47 random cases with a rate, most of them small, a separate search from other random starts gave one over ten times higher in 1 (2%), by 300,000 times, and over ten times lower in 2.", "DFT refines only the potential's lowest saddle for a stage, unless that fails. "], "molecules": {"MoF5": {"spin": "doublet", "reacting_bonds": ["Mo–F 1.81 Å, order 0.96"], "charges_e": ["Mo +1.08"], "dipole_D": 0.73, "symmetry_number": 2}, "SiH2": {"spin": "singlet", "dipole_D": 0.27, "symmetry_number": 2}, "Mo(SiH2F)F4": {"spin": "doublet", "reacting_bonds": ["Mo–Si 2.50 Å, order 0.97", "Si–F 1.60 Å, order 1.12"], "charges_e": ["Mo +0.84", "Si +0.33"], "dipole_D": 1.4, "symmetry_number": 1}}, "the_parted_bond_in_the_product": "Mo–F 3.46 Å, order 0.00", "reaction_enthalpy_at_298_K_kJ_mol": {"ωB97M-V": -279.2, "PW6B95-D3(BJ)": -288.4, "PBE0-D3(BJ)": -291.7, "r²SCAN-D4": -290.1, "CCSD(T)": -286.7, "range": "12.5 kJ/mol, 4% of their mean size", "signs": "agree"}, "of_which_zero_point_kJ_mol": 16.7, "reaction_entropy_at_298_K_J_mol_K": -147.7, "ωB97M-V_reaction_free_energy_at_1_bar_kJ_mol": {"100 °C": -223.7, "200 °C": -208.5, "300 °C": -193.3, "400 °C": -178.2}, "paths": [{"whole_spin": "doublet", "tries": 64, "path": "The lowest found. A lower one may exist.", "stages": [{"no_saddle_in_DFT": "On the potential the free reactants can fall together into the product with no barrier. ωB97X-D3(BJ) single points at 26 places on that approach, from +7 to -323 kJ/mol over those molecules in their lowest spins, rise by 7 kJ/mol, so there may be a barrier of up to about that, but a search from their top found no saddle of this reaction."}]}], "rates": {"no_saddle": "The methods enter only by the reaction's free energy, so their agreement says nothing of the rate's error.", "°C": [100, 200, 300, 400], "log10_rate_constant_cm3_per_molecule_and_s": {"hard spheres": [-9.4, -9.3, -9.3, -9.2]}, "ωB97M-V_log10_chance_per_collision": [0.0, 0.0, 0.0, 0.0], "ωB97M-V_limited_at_300_°C_by": "the reactants' meeting, so this is only a ceiling, and the need to line up can make the real rate far lower"}, "doubts": ["A single product has to lose its energy in collisions, so at a reactor's low pressure the rate can be far lower, or the product may fall apart in another way.", "Some of these results are doubtful; see the notes after them."], "notes_on_the_results": {"doubts": ["A stage of the doublet path has no saddle in DFT, and its rate takes that stage to be no bottleneck."]}, "run_times": ["search over shapes, conformers and spins, with the learned potential OrbMol-v2, 3 runs (3 to 9 atoms): 13 to 38 s each on 4 vCPUs (AMD EPYC, Intel Xeon).", "ωB97X-D3(BJ) relaxations and vibrations, and single points in four functionals, in PySCF (6 atoms): 1,001 s on 16 vCPUs (AMD EPYC).", "ωB97X-D3(BJ) relaxations and vibrations, and single points in four functionals, in PySCF (3 atoms): 13 s on 4 vCPUs (AMD EPYC).", "ωB97X-D3(BJ) relaxations and vibrations, and single points in four functionals, in PySCF (9 atoms): 2,207 s on 8 vCPUs (AMD EPYC).", "search for a reaction's path, with the learned potential OrbMol-v2 (9 atoms): 163 s on 16 vCPUs (AMD EPYC).", "ωB97X-D3(BJ) single points along a path, and a saddle search from its top, in PySCF (9 atoms): 2,786 s on 8 vCPUs (AMD EPYC).", "CCSD(T) in a triple-zeta basis, and MP2 in that and a quadruple-zeta one, in PySCF (6 atoms): 2,412 s on 16 vCPUs (AMD EPYC).", "CCSD(T) in a triple-zeta basis, and MP2 in that and a quadruple-zeta one, in PySCF (3 atoms): 7 s on 4 vCPUs (AMD EPYC).", "CCSD(T) in a triple-zeta basis, and MP2 in that and a quadruple-zeta one, in PySCF (9 atoms): 5,595 s on 32 vCPUs (Intel Xeon)."]}